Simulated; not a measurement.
{"material": "I4/mmm Hf₃Te₂(001) on F-43m ZnSe(100)", "family": "metals on semiconductors and insulators", "design": {"substrate": "ZnSe", "film": "Hf3Te2", "fit": 1}, "method": "One abrupt interface between two stoichiometric slabs in vacuum, at 0 K, with the film strained to the substrate. Indices are on the axes of each space group's standard setting. Each crystal was relaxed beforehand in r²SCAN+rVV10 in VASP. The learned potential PET-MAD ranked its faces and endings, and with D3 chose the arrangement, and but for magnetic metals and some other magnets set the film's thinning and inner displacements and each slab's far face, which DFT holds as they are. r²SCAN+rVV10 in our DFT code (PAW, 480 eV, dipole correction) relaxed up to 6 Å on each side of the interface, and the same atoms of each slab alone, for up to three pairs of endings. The values are those of the pair with the highest work of separation less the cost of its two cuts, which is the potential's less what the bare slabs gain in DFT. Band edges are those of the unstrained bulk crystals in HSE06, plus any spin–orbit shift from r²SCAN in VASP, lined up by the atoms' potentials in each slab's middle, and followed to the interface along any field there.", "check_against_measurements": {"summary": "The barriers were compared with published measurements on 249 pairs, whatever face was measured and with a pair's two barriers related by its measured gap, and were 0.45 eV off for electrons and 0.53 for holes (root mean square), with the largest misses on wide gaps. Their differences between two substrates under one metal beat predicting none, though for electrons only narrowly without the gaps of over 5 eV, but those between two metals on one substrate didn't: they were 0.44 eV off against 0.38, though 70% of those measured at 0.2 eV or more had the right sign. The works were compared with those of 62 pairs, mostly from liquid drops on ceramics or glass and then raised by 28% (the median by which the solid metals' calculated surface energies exceed their liquids' measured surface tensions), and were 0.76 J/m² too high on average, most of all on nitrides, SiC and diamond, and their differences were worse than predicting none (1.04 against 0.54 J/m²). The dipole is unchecked. Where two metals' barriers were calculated to differ by 0.65 eV or more, the measured difference was typically a third of that, so a ranking of metals is the calculation's, and may not hold in real contacts. The 25 electron barriers that were calculated at 0.6 eV or less, with 1.5 eV or more for holes, were 0.5 eV too low on average. About a fifth of the library was added after this comparison: most of its magnets, ordered alloys and semimetals, every crystal of over 24 atoms, and those with Pr, Nd or a noble gas. Eleven electron barriers with those metals, seven of them Cr's, were then 0.77 eV off, or 0.43 without Cr on BN, which was 2.2 eV too low. Three more were stopped unfinished.", "properties": {"electron barrier": {"bar": "missed, with an error in a change of substrate of 0.63 eV, against a bar of 0.40 and 1.31 for predicting no change", "least_change_taken_as_resolved": "0.65 eV"}, "hole barrier": {"bar": "missed, with an error in a change of substrate of 0.80 eV, against a bar of 0.40 and 1.71 for predicting no change", "least_change_taken_as_resolved": "0.8 eV"}}, "failed": {"a barrier's change between two metals on one substrate": "an error of 0.44 eV, against a bar of 0.40 and 0.38 for predicting no change", "work of separation": "an error in a change of 1.04 J/m², against a bar of 0.45 and 0.54 for predicting no change"}}, "warnings": ["Nothing tests how far the two crystals would react in time, or whether this interface could be grown. Other faces, endings or oxygen contents can give very different values."], "caution": "Some of these results are doubtful; see the notes after them.", "substrate": {"formula": "ZnSe", "space_group": "F-43m", "lattice_lengths_A": [5.645, 5.645, 5.645], "face": "(100)", "cells_in_the_ending": 2, "outer_planes_before_relaxing": "Zn, Se₂ at 1.4 Å, Zn₂ at 2.8 Å", "on_the_relaxed_bare_face": "each element's outermost atom lies at a depth of 0.0 Å for Zn and 0.1 Å for Se", "hse06_gap_eV": 2.34, "r2scan_rvv10_gap_without_spin_orbit_coupling_eV": 1.87, "spin_orbit_coupling_included": true, "bare_ionisation_energy_eV": 5.84, "bare_electron_affinity_eV": 3.5}, "film": {"formula": "Hf3Te2", "space_group": "I4/mmm", "lattice_lengths_A": [3.68, 3.68, 18.276], "face": "(001)", "cells_in_the_ending": 1, "outer_planes_before_relaxing": "Te, Hf at 1.3 Å", "on_the_relaxed_bare_face": "each element's outermost atom lies at a depth of 0.0 Å for Te and 1.4 Å for Hf", "note": "The lattice lengths are the unstrained crystal's, and the bare levels the strained film's.", "bare_work_function_eV": 4.07}, "fit": "5 cells of Hf₃Te₂(001) on 4 of ZnSe(100), with [120] along [01-1], in 63.7 Å² and 106 atoms; the film is strained by −3.0% and −3.0% in the plane and +2.0% along its normal", "values": {"electron_barrier_eV": 1.29, "hole_barrier_eV": 1.05, "work_of_separation_J_per_m2": 0.33, "shortest_distance_across_A": 3.07, "interface_dipole_eV": -0.72}, "standard_errors": {}, "definitions": {"electron_barrier_eV": "The substrate's conduction edge less the Fermi level.", "hole_barrier_eV": "The Fermi level less the substrate's valence edge.", "work_of_separation_J_per_m2": "The energy to part the interface into two relaxed slabs, with the film still strained.", "shortest_distance_across_A": "The shortest distance between an atom of the substrate and one of the film.", "interface_dipole_eV": "How far joining raises the film's levels against the substrate's, from where a common vacuum level puts them."}, "search": ["the learned potential PET-MAD, with D3's dispersion, relaxed 32 placings of 2 pairs of endings, and has a work of separation of 0.35 J/m² for this one", "ZnSe(100) is made neutral by a partly filled outer plane, and ends, before relaxing and in 2 cells of its face, in Zn, Se₂ at 1.4 Å, Zn₂ at 2.8 Å", "Hf₃Te₂ ends, before relaxing and in one cell of its face, in Te, Hf at 1.3 Å"], "other_endings": ["in the same DFT with ZnSe ending in Se, Zn₂ at 1.4 Å, Se₂ at 2.8 Å, which ranks 0.44 J/m² behind: electron barrier −0.19 eV, hole barrier 2.54 eV, dipole −0.64 eV and work of separation 0.19 J/m², with a bare ionisation energy of 7.24 eV for ZnSe and Te–Se nearest across (its joined cell's furthest atom, of Zn, moved 0.53 Å; less sure, for charge in r²SCAN's own bands and a negative barrier)"], "bonding": "shortest distance across 3.07 Å (Te–Zn, the film's atom first); contacts within 1.17 times their covalent radii and 0.7 Å of both atoms' shortest: none", "structure": {"cell_A": [[0.0, 7.983, 0.0], [-7.983, 0.0, 0.0], [0.0, 0.0, 50.4]], "symbols": "Zn Se Se Zn Zn Se Se Zn Zn Se Se Zn Zn Se Se Zn Zn Se Se Zn Zn Se Se Zn Zn Se Se Zn Zn Se Se Zn Zn Se Se Zn Zn Se Se Zn Zn Se Se Zn Zn Se Se Zn Zn Se Se Zn Zn Se Se Zn Te Hf Hf Hf Te Te Hf Hf Hf Te Te Hf Hf Hf Te Te Hf Hf Hf Te Te Hf Hf Hf Te Te Hf Hf Hf Te Te Hf Hf Hf Te Te Hf Hf Hf Te Te Hf Hf Hf Te Te Hf Hf Hf Te", "substrate_atoms": 56, "positions_from_the_learned_potential_A": [[-5.99, 2.0, 7.21], [-0.25, 2.0, 7.34], [-7.75, 5.99, 7.33], [-4.0, 3.99, 8.8], [-0.0, 3.99, 8.8], [-5.99, 3.98, 10.23], [-2.0, 4.0, 10.23], [-5.99, 2.0, 11.64], [-5.99, 5.99, 11.64], [-0.0, 2.0, 13.05], [-0.0, 5.99, 13.05], [-3.99, 3.99, 14.46], [0.0, 3.99, 14.46], [-5.99, 3.99, 15.87], [-2.0, 3.99, 15.87], [-2.0, 5.99, 17.28], [-2.0, 2.0, 17.28], [0.0, 2.0, 18.7], [0.0, 5.99, 18.7], [-3.98, 3.99, 20.11], [-0.0, 3.99, 20.1], [-5.99, 3.97, 21.5], [-1.98, 3.98, 21.52], [-1.99, 5.98, 22.92], [-1.99, 1.99, 22.96], [-7.97, 1.71, 24.4], [-7.96, 6.15, 24.34], [-7.85, 3.94, 24.82], [-2.0, 5.99, 7.21], [-4.24, 5.99, 7.34], [-3.75, 2.0, 7.33], [-0.0, 7.98, 8.8], [-4.0, 0.0, 8.8], [-2.0, 7.97, 10.23], [-5.99, 0.01, 10.23], [-2.0, 5.99, 11.64], [-2.0, 2.0, 11.64], [-3.99, 5.99, 13.05], [-3.99, 2.0, 13.05], [0.0, 0.0, 14.46], [-3.99, 0.0, 14.46], [-2.0, 7.98, 15.87], [-5.99, 0.0, 15.87], [-5.99, 2.0, 17.28], [-5.99, 5.99, 17.28], [-3.99, 5.99, 18.7], [-3.99, 2.0, 18.7], [-0.0, 0.0, 20.11], [-3.98, 0.0, 20.09], [-2.0, 0.01, 21.52], [-5.97, 0.01, 21.5], [-5.98, 1.99, 22.94], [-5.98, 5.98, 22.88], [-4.0, 5.82, 24.34], [-4.0, 2.27, 24.4], [-4.1, 0.05, 24.83], [-7.58, 1.17, 43.19], [-1.99, 1.96, 41.83], [-7.58, 1.17, 40.12], [-1.99, 1.96, 38.38], [-7.58, 1.17, 37.02], [-1.99, 1.96, 33.91], [-7.58, 1.17, 32.56], [-1.99, 1.96, 30.82], [-7.58, 1.18, 29.08], [-5.19, 0.35, 27.69], [-4.38, 2.76, 43.19], [-6.78, 3.56, 41.83], [-4.39, 2.76, 40.12], [-6.78, 3.56, 38.38], [-4.39, 2.76, 37.02], [-6.78, 3.56, 33.91], [-4.39, 2.76, 32.56], [-6.78, 3.56, 30.81], [-4.39, 2.76, 29.08], [-1.99, 1.96, 27.74], [-5.98, 5.95, 43.19], [-0.39, 6.75, 41.83], [-5.98, 5.96, 40.12], [-0.39, 6.75, 38.38], [-5.98, 5.96, 37.02], [-0.4, 6.75, 33.91], [-5.98, 5.96, 32.56], [-0.39, 6.76, 30.83], [-5.98, 5.96, 29.1], [-3.58, 5.15, 27.78], [-2.79, 7.55, 43.19], [-5.18, 0.37, 41.83], [-2.79, 7.55, 40.12], [-5.18, 0.37, 38.38], [-2.79, 7.55, 37.02], [-5.19, 0.37, 33.91], [-2.79, 7.55, 32.56], [-5.19, 0.37, 30.81], [-2.79, 7.55, 29.11], [-0.4, 6.76, 27.78], [-1.19, 4.36, 43.19], [-3.59, 5.16, 41.83], [-1.19, 4.36, 40.12], [-3.59, 5.16, 38.38], [-1.2, 4.36, 37.02], [-3.59, 5.16, 33.91], [-1.19, 4.36, 32.56], [-3.59, 5.14, 30.83], [-1.19, 4.36, 29.1], [-6.77, 3.58, 27.69]], "relaxed_positions_A": [[-5.99, 2.0, 7.21], [-0.25, 2.0, 7.34], [-7.75, 5.99, 7.33], [-4.0, 3.99, 8.8], [-0.0, 3.99, 8.8], [-5.99, 3.98, 10.23], [-2.0, 4.0, 10.23], [-5.99, 2.0, 11.64], [-5.99, 5.99, 11.64], [0.0, 2.0, 13.05], [0.0, 5.99, 13.05], [-3.99, 3.99, 14.46], [0.0, 3.99, 14.46], [-5.99, 3.99, 15.87], [-2.0, 3.99, 15.87], [-2.0, 5.99, 17.28], [-2.0, 2.0, 17.28], [0.0, 2.0, 18.7], [0.0, 5.99, 18.7], [-3.98, 3.99, 20.11], [-0.0, 3.99, 20.1], [-5.99, 3.98, 21.5], [-1.98, 3.98, 21.52], [-1.99, 5.99, 22.92], [-1.99, 1.99, 22.96], [-7.97, 1.7, 24.4], [-7.96, 6.16, 24.35], [-7.85, 3.94, 24.82], [-2.0, 5.99, 7.21], [-4.24, 5.99, 7.34], [-3.75, 2.0, 7.33], [-0.0, 7.98, 8.8], [-4.0, 0.0, 8.8], [-2.0, 7.97, 10.23], [-5.99, 0.01, 10.23], [-2.0, 5.99, 11.64], [-2.0, 2.0, 11.64], [-3.99, 5.99, 13.05], [-3.99, 2.0, 13.05], [0.0, 0.0, 14.46], [-3.99, 0.0, 14.46], [-2.0, 7.98, 15.87], [-5.99, 0.0, 15.87], [-5.99, 2.0, 17.28], [-5.99, 5.99, 17.28], [-3.99, 5.99, 18.7], [-3.99, 2.0, 18.7], [-0.01, 0.0, 20.11], [-3.98, 0.0, 20.09], [-2.0, 0.01, 21.52], [-5.97, 0.01, 21.5], [-5.98, 1.99, 22.94], [-5.98, 5.99, 22.88], [-4.0, 5.81, 24.35], [-4.0, 2.28, 24.4], [-4.11, 0.05, 24.83], [-7.58, 1.17, 43.21], [-1.99, 1.97, 41.85], [-7.58, 1.17, 40.14], [-1.99, 1.96, 38.4], [-7.58, 1.17, 37.04], [-1.99, 1.97, 33.93], [-7.58, 1.17, 32.58], [-1.99, 1.97, 30.84], [-7.57, 1.18, 29.12], [-5.19, 0.35, 27.69], [-4.38, 2.76, 43.21], [-6.78, 3.56, 41.85], [-4.38, 2.76, 40.14], [-6.78, 3.56, 38.4], [-4.39, 2.76, 37.04], [-6.78, 3.56, 33.93], [-4.38, 2.76, 32.58], [-6.77, 3.57, 30.84], [-4.39, 2.75, 29.12], [-1.99, 1.97, 27.74], [-5.98, 5.96, 43.21], [-0.39, 6.75, 41.85], [-5.98, 5.96, 40.14], [-0.39, 6.75, 38.4], [-5.98, 5.96, 37.04], [-0.4, 6.75, 33.93], [-5.98, 5.96, 32.58], [-0.39, 6.77, 30.85], [-5.98, 5.96, 29.13], [-3.58, 5.15, 27.78], [-2.79, 7.55, 43.21], [-5.18, 0.37, 41.85], [-2.79, 7.55, 40.14], [-5.18, 0.37, 38.4], [-2.79, 7.55, 37.04], [-5.18, 0.37, 33.93], [-2.79, 7.55, 32.58], [-5.19, 0.37, 30.84], [-2.79, 7.56, 29.14], [-0.4, 6.76, 27.78], [-1.19, 4.36, 43.21], [-3.58, 5.16, 41.85], [-1.19, 4.36, 40.14], [-3.59, 5.16, 38.4], [-1.19, 4.36, 37.04], [-3.59, 5.16, 33.93], [-1.19, 4.36, 32.58], [-3.59, 5.15, 30.85], [-1.19, 4.36, 29.14], [-6.78, 3.58, 27.69]], "largest_force_eV_per_A": 0.046}, "notes_on_the_results": {"known_limit": "Against measurements of liquid metals on crystals with a gap, this method's works of separation did worse than predicting no change. They are those of ideal, clean faces, and can be many times the measured ones, above all on diamond, SiC and nitrides. Our DFT code often warns that a k-mesh, which is shifted off Γ, lacks the crystal's symmetry. For 107 bulk crystals with that warning, the HSE06 gaps were within 0.1 eV of VASP's. Its effect on the slabs is untested. ", "warnings": ["ZnSe's bare levels, and so the dipole, are those of its partly filled plane, and may be far from a real surface's. So may the line-up, where the crystals hardly bond.", "Alone, the slab of ZnSe has rearranged, moving an atom of Zn by 1.2 Å, much as in the joined cell. Its bare levels are that slab's, and the work is measured against it."]}, "run_times": ["structure search with the learned potential PET-MAD and D3 (106 atoms): 184 s on 16 vCPUs (AMD EPYC).", "r²SCAN+rVV10 potentials and edges of a bulk crystal in our DFT code (2 atoms): 5 s on 16 vCPUs (Intel Xeon).", "HSE06 band edges of a bulk crystal in our DFT code (2 atoms): 6 s on 16 vCPUs (AMD EPYC).", "r²SCAN+rVV10 relaxation of a slab in our DFT code, 5 runs (50 to 106 atoms): 57 to 816 s each on 16 vCPUs (AMD EPYC, Intel Xeon).", "r²SCAN+rVV10 single point of a slab in our DFT code, 5 runs (50 to 106 atoms): 71 to 621 s each on 16 vCPUs (AMD EPYC)."]}